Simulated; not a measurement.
{"material": "I4/mmm Li₂CN₂(101) on P-6m2 InSe(0001)", "family": "junctions of semiconductors and insulators", "design": {"substrate": "InSe P-6m2", "film": "Li2CN2", "fit": 1}, "method": "One abrupt interface between two stoichiometric slabs in vacuum, at 0 K, with the film strained to the substrate. Indices are on the axes of each space group's standard setting. Each crystal was relaxed beforehand in r²SCAN+rVV10 in VASP. The learned potential PET-MAD ranked its faces and endings, and with D3 chose the arrangement, and but for magnetic metals and some other magnets set the film's thinning and inner displacements and each slab's far face, which DFT holds as they are. r²SCAN+rVV10 in our DFT code (PAW, 480 eV, dipole correction) relaxed up to 6 Å on each side of the interface, and the same atoms of each slab alone, for up to three pairs of endings. The values are those of the pair with the highest work of separation less the cost of its two cuts, which is the potential's less what the bare slabs gain in DFT. Band edges are those of the unstrained bulk crystals in HSE06, plus any spin–orbit shift from r²SCAN in VASP, lined up by the atoms' potentials in each slab's middle, and followed to the interface along any field there.", "check_against_measurements": {"summary": "The valence offsets were compared with published measurements on 103 pairs, whatever face was measured, and the conduction offsets on 40, many of them derived from measured gaps. They were 0.91 and 0.93 eV off (root mean square). Half of the valence offsets were within 0.38 eV, but 19 missed by over 1 eV, and the worst by 3.9 eV. Sorted afterwards, those with a face that is said to be made neutral by a partly filled plane, or with a warning of a field, did no better than predicting no change, and those with a gap of over 6 eV were about 1.2 eV off. The work and the dipole are unchecked. About a fifth of the library was added after this comparison: most of its magnets, ordered alloys and semimetals, every crystal of over 24 atoms, and those with Pr, Nd or a noble gas.", "properties": {"valence offset": {"bar": "missed, with a mean error in a change of 0.92 eV, against a bar of 0.35 and 1.76 for predicting no change", "least_change_taken_as_resolved": "0.95 eV"}, "conduction offset": {"bar": "missed, with a mean error in a change of 0.70 eV, against a bar of 0.35 and 1.42 for predicting no change", "least_change_taken_as_resolved": "0.95 eV"}}}, "known_limit": "Our DFT code often warns that a k-mesh, which is shifted off Γ, lacks the crystal's symmetry. For 107 bulk crystals with that warning, the HSE06 gaps were within 0.1 eV of VASP's. Its effect on the slabs is untested.", "warnings": ["Nothing tests how far the two crystals would react in time, or whether this interface could be grown. Other faces, endings or oxygen contents can give very different values."], "substrate": {"formula": "InSe", "space_group": "P-6m2", "lattice_lengths_A": [4.026, 4.026, 16.891], "face": "(0001)", "cells_in_the_ending": 1, "outer_planes_before_relaxing": "Se, In at 1.3 Å", "on_the_relaxed_bare_face": "each element's outermost atom lies at a depth of 0.0 Å for Se and 1.3 Å for In", "hse06_gap_eV": 1.1, "r2scan_rvv10_gap_without_spin_orbit_coupling_eV": 0.79, "spin_orbit_coupling_included": true, "bare_ionisation_energy_eV": 5.66, "bare_electron_affinity_eV": 4.56}, "film": {"formula": "Li2CN2", "space_group": "I4/mmm", "lattice_lengths_A": [3.635, 3.635, 8.727], "face": "(101)", "cells_in_the_ending": 1, "outer_planes_before_relaxing": "Li, N at 0.4 Å, C at 0.8 Å, N at 1.3 Å", "on_the_relaxed_bare_face": "each element's outermost atom lies at a depth of 0.0 Å for Li, 0.2 Å for N and 0.7 Å for C", "note": "The lattice lengths are the unstrained crystal's, and the bare levels the strained film's.", "hse06_gap_eV": 4.92, "r2scan_rvv10_gap_without_spin_orbit_coupling_eV": 3.94, "spin_orbit_coupling_included": false, "bare_ionisation_energy_eV": 5.23, "bare_electron_affinity_eV": 0.31}, "fit": "5 cells of Li₂CN₂(101) on 6 of InSe(0001), with [1-3-1] along [1-100], in 84.2 Å² and 246 atoms; the film is strained by +2.8% and −4.6% in the plane and +2.3% along its normal", "values": {"valence_offset_eV": 0.38, "conduction_offset_eV": 4.19, "work_of_separation_J_per_m2": 0.25, "shortest_distance_across_A": 2.73, "interface_dipole_eV": -0.05, "alignment": "staggered (type II), with the lower conduction edge in InSe and the higher valence edge in Li₂CN₂"}, "standard_errors": {}, "definitions": {"valence_offset_eV": "The film's valence edge less the substrate's.", "conduction_offset_eV": "The film's conduction edge less the substrate's.", "work_of_separation_J_per_m2": "The energy to part the interface into two relaxed slabs, with the film still strained.", "shortest_distance_across_A": "The shortest distance between an atom of the substrate and one of the film.", "interface_dipole_eV": "How far joining raises the film's levels against the substrate's, from where a common vacuum level puts them."}, "search": ["the learned potential PET-MAD, with D3's dispersion, relaxed 32 placings, and has a work of separation of 0.33 J/m² for this one", "InSe ends, before relaxing and in one cell of its face, in Se, In at 1.3 Å", "Li₂CN₂ ends, before relaxing and in one cell of its face, in Li, N at 0.4 Å, C at 0.8 Å, N at 1.3 Å"], "other_endings": [], "bonding": "shortest distance across 2.73 Å (Li–Se, the film's atom first); contacts within 1.17 times their covalent radii and 0.7 Å of both atoms' shortest: Li–Se 3.6 per nm² at 2.73–2.81 Å", "structure": {"cell_A": [[0.0, 6.973, 0.0], [-12.078, 0.0, 0.0], [0.0, 0.0, 67.2]], "symbols": "Se In In Se Se In In Se Se In In Se Se In In Se Se In In Se Se In In Se Se In In Se Se In In Se Se In In Se Se In In Se Se In In Se Se In In Se Se In In Se Se In In Se Se In In Se Se In In Se Se In In Se Se In In Se Se In In Se Se In In Se Se In In Se Se In In Se Se In In Se Se In In Se Li N C N Li Li N C N Li Li N C N Li Li N C N Li Li N C N Li Li N C N Li Li N C N Li Li N C N Li Li N C N Li Li N C N Li Li N C N Li Li N C N Li Li N C N Li Li N C N Li Li N C N Li Li N C N Li Li N C N Li Li N C N Li Li N C N Li Li N C N Li Li N C N Li Li N C N Li Li N C N Li Li N C N Li Li N C N Li Li N C N Li Li N C N Li Li N C N Li Li N C N Li Li N C N Li", "substrate_atoms": 96, "positions_from_the_learned_potential_A": [[-8.05, 0.01, 7.67], [-8.05, 2.33, 8.94], [-8.05, 2.32, 11.73], [-8.05, 0.0, 13.0], [-6.04, 1.16, 16.12], [-8.05, 0.0, 17.39], [-8.05, 0.0, 20.17], [-6.04, 1.16, 21.44], [-8.05, 0.0, 24.56], [-8.05, 2.32, 25.83], [-8.05, 2.32, 28.62], [-8.05, 0.0, 29.89], [-6.04, 1.16, 33.01], [-8.06, 0.0, 34.25], [-8.06, 0.01, 37.02], [-6.05, 1.17, 38.29], [-10.06, 3.49, 7.67], [-10.06, 5.82, 8.94], [-10.06, 5.81, 11.73], [-10.06, 3.49, 13.0], [-8.05, 4.65, 16.12], [-10.06, 3.49, 17.39], [-10.06, 3.49, 20.17], [-8.05, 4.65, 21.44], [-10.06, 3.49, 24.56], [-10.06, 5.81, 25.83], [-10.06, 5.81, 28.62], [-10.06, 3.49, 29.89], [-8.05, 4.65, 33.01], [-10.07, 3.49, 34.26], [-10.08, 3.48, 37.04], [-8.06, 4.67, 38.28], [-4.02, 0.01, 7.67], [-4.02, 2.33, 8.94], [-4.03, 2.32, 11.73], [-4.03, 0.0, 13.0], [-2.01, 1.16, 16.12], [-4.03, 0.0, 17.39], [-4.03, 0.0, 20.17], [-2.01, 1.16, 21.44], [-4.03, 0.0, 24.56], [-4.03, 2.32, 25.83], [-4.03, 2.32, 28.62], [-4.03, 0.0, 29.89], [-2.01, 1.16, 33.01], [-4.02, 6.97, 34.27], [-3.99, 0.01, 37.08], [-1.99, 1.14, 38.4], [-6.03, 3.49, 7.67], [-6.03, 5.82, 8.94], [-6.04, 5.81, 11.73], [-6.04, 3.49, 13.0], [-4.03, 4.65, 16.12], [-6.04, 3.49, 17.39], [-6.04, 3.49, 20.17], [-4.03, 4.65, 21.44], [-6.04, 3.49, 24.56], [-6.04, 5.81, 25.83], [-6.04, 5.81, 28.62], [-6.04, 3.49, 29.89], [-4.03, 4.65, 33.01], [-6.04, 3.49, 34.25], [-6.03, 3.51, 37.04], [-4.03, 4.64, 38.35], [-12.07, 0.01, 7.67], [-12.07, 2.33, 8.94], [-12.08, 2.32, 11.73], [0.0, 0.0, 13.0], [-10.06, 1.16, 16.12], [0.0, 0.0, 17.39], [0.0, 0.0, 20.17], [-10.06, 1.16, 21.44], [0.0, 0.0, 24.56], [-12.08, 2.32, 25.83], [-12.08, 2.32, 28.62], [0.0, 0.0, 29.89], [-10.06, 1.16, 33.01], [-0.0, 6.97, 34.28], [-12.06, 6.96, 37.08], [-10.05, 1.17, 38.33], [-2.01, 3.49, 7.67], [-2.01, 5.82, 8.94], [-2.01, 5.81, 11.73], [-2.01, 3.49, 13.0], [0.0, 4.65, 16.12], [-2.01, 3.49, 17.39], [-2.01, 3.49, 20.17], [0.0, 4.65, 21.44], [-2.01, 3.49, 24.56], [-2.01, 5.81, 25.83], [-2.01, 5.81, 28.62], [-2.01, 3.49, 29.89], [0.0, 4.65, 33.01], [-2.01, 3.48, 34.28], [-1.98, 3.48, 37.1], [-12.05, 4.63, 38.38], [-1.14, 4.43, 59.53], [-2.88, 3.51, 59.29], [-3.8, 4.14, 58.8], [-4.74, 4.77, 58.3], [-4.13, 6.7, 57.95], [-4.86, 4.88, 56.26], [-4.28, 6.83, 55.91], [-2.77, 3.28, 55.4], [-3.68, 3.92, 54.88], [-3.13, 5.84, 54.55], [-3.82, 4.0, 52.85], [-3.28, 5.91, 52.51], [-4.15, 6.59, 51.98], [-2.61, 3.1, 51.45], [-2.06, 5.01, 51.12], [-2.75, 3.17, 49.42], [-2.21, 5.09, 49.08], [-3.08, 5.77, 48.55], [-3.95, 6.45, 48.02], [-0.99, 4.19, 47.68], [-4.09, 6.53, 45.98], [-1.1, 4.3, 45.66], [-2.02, 4.93, 45.15], [-2.94, 5.56, 44.65], [-4.76, 4.72, 44.28], [-3.08, 5.69, 42.59], [-4.87, 4.82, 42.26], [-3.4, 1.29, 41.77], [-1.92, 4.71, 41.29], [-3.67, 3.81, 40.96], [-3.55, 1.64, 59.53], [-5.3, 0.72, 59.29], [-6.22, 1.35, 58.8], [-7.15, 1.98, 58.3], [-6.54, 3.91, 57.95], [-7.27, 2.09, 56.26], [-6.69, 4.04, 55.91], [-5.19, 0.49, 55.4], [-6.1, 1.13, 54.88], [-5.55, 3.05, 54.55], [-6.24, 1.21, 52.85], [-5.7, 3.12, 52.51], [-6.57, 3.81, 51.98], [-5.02, 0.31, 51.45], [-4.48, 2.22, 51.12], [-5.17, 0.38, 49.42], [-4.63, 2.3, 49.08], [-5.5, 2.98, 48.55], [-6.37, 3.66, 48.02], [-3.41, 1.4, 47.68], [-6.51, 3.74, 45.98], [-3.51, 1.52, 45.67], [-4.43, 2.14, 45.15], [-5.35, 2.77, 44.64], [-7.18, 1.93, 44.26], [-5.49, 2.9, 42.58], [-7.28, 2.03, 42.24], [-5.81, 5.46, 41.78], [-4.31, 1.93, 41.28], [-6.06, 0.99, 40.97], [-8.39, 3.04, 59.53], [-10.13, 2.12, 59.29], [-11.05, 2.74, 58.8], [-11.98, 3.38, 58.3], [-11.37, 5.3, 57.95], [-0.03, 3.48, 56.26], [-11.52, 5.43, 55.91], [-10.02, 1.88, 55.4], [-10.93, 2.53, 54.88], [-10.38, 4.44, 54.55], [-11.07, 2.6, 52.85], [-10.53, 4.52, 52.51], [-11.4, 5.2, 51.98], [-9.85, 1.7, 51.45], [-9.31, 3.62, 51.12], [-10.0, 1.78, 49.42], [-9.46, 3.69, 49.08], [-10.33, 4.38, 48.55], [-11.2, 5.06, 48.02], [-8.24, 2.79, 47.68], [-11.34, 5.14, 45.98], [-8.35, 2.91, 45.66], [-9.27, 3.54, 45.14], [-10.19, 4.17, 44.63], [-12.02, 3.32, 44.26], [-10.34, 4.29, 42.57], [-0.06, 3.41, 42.24], [-10.67, 6.83, 41.76], [-9.18, 3.27, 41.31], [-10.92, 2.35, 40.96], [-5.97, 5.82, 59.53], [-7.71, 4.91, 59.29], [-8.64, 5.53, 58.8], [-9.57, 6.17, 58.3], [-8.96, 1.12, 57.95], [-9.69, 6.27, 56.26], [-9.11, 1.25, 55.91], [-7.6, 4.67, 55.4], [-8.51, 5.31, 54.88], [-7.97, 0.26, 54.55], [-8.65, 5.39, 52.85], [-8.11, 0.33, 52.51], [-8.98, 1.02, 51.98], [-7.44, 4.49, 51.45], [-6.89, 6.41, 51.12], [-7.58, 4.57, 49.42], [-7.04, 6.48, 49.08], [-7.91, 0.19, 48.55], [-8.78, 0.88, 48.02], [-5.82, 5.58, 47.68], [-8.93, 0.95, 45.98], [-5.93, 5.7, 45.66], [-6.85, 6.33, 45.15], [-7.77, 6.95, 44.63], [-9.6, 6.11, 44.26], [-7.92, 0.11, 42.57], [-9.71, 6.2, 42.22], [-8.24, 2.65, 41.77], [-6.74, 6.09, 41.29], [-8.48, 5.15, 40.96], [-10.8, 0.25, 59.53], [-0.46, 6.3, 59.29], [-1.39, 6.93, 58.8], [-2.32, 0.59, 58.3], [-1.71, 2.51, 57.95], [-2.44, 0.69, 56.26], [-1.86, 2.64, 55.91], [-0.36, 6.07, 55.4], [-1.26, 6.71, 54.88], [-0.72, 1.65, 54.55], [-1.41, 6.79, 52.85], [-0.87, 1.73, 52.51], [-1.74, 2.41, 51.98], [-0.19, 5.88, 51.45], [-11.73, 0.83, 51.12], [-0.33, 5.96, 49.42], [-11.87, 0.9, 49.08], [-0.67, 1.59, 48.55], [-1.54, 2.27, 48.02], [-10.65, 0.0, 47.68], [-1.68, 2.35, 45.98], [-10.76, 0.12, 45.66], [-11.68, 0.75, 45.15], [-0.52, 1.38, 44.64], [-2.35, 0.53, 44.27], [-0.68, 1.5, 42.58], [-2.48, 0.64, 42.26], [-1.0, 4.06, 41.76], [-11.61, 0.48, 41.3], [-1.29, 6.59, 40.95]], "relaxed_positions_A": [[-8.05, 0.01, 7.67], [-8.05, 2.33, 8.94], [-8.05, 2.32, 11.73], [-8.05, 0.0, 13.0], [-6.04, 1.16, 16.12], [-8.05, 0.0, 17.39], [-8.05, 0.0, 20.17], [-6.04, 1.16, 21.44], [-8.05, 0.0, 24.56], [-8.05, 2.32, 25.83], [-8.05, 2.32, 28.62], [-8.05, 0.0, 29.89], [-6.04, 1.16, 33.01], [-8.06, 0.0, 34.26], [-8.05, 0.02, 37.02], [-6.05, 1.18, 38.27], [-10.06, 3.49, 7.67], [-10.06, 5.82, 8.94], [-10.06, 5.81, 11.73], [-10.06, 3.49, 13.0], [-8.05, 4.65, 16.12], [-10.06, 3.49, 17.39], [-10.06, 3.49, 20.17], [-8.05, 4.65, 21.44], [-10.06, 3.49, 24.56], [-10.06, 5.81, 25.83], [-10.06, 5.81, 28.62], [-10.06, 3.49, 29.89], [-8.05, 4.65, 33.01], [-10.07, 3.49, 34.27], [-10.06, 3.49, 37.04], [-8.05, 4.67, 38.28], [-4.02, 0.01, 7.67], [-4.02, 2.33, 8.94], [-4.03, 2.32, 11.73], [-4.03, 0.0, 13.0], [-2.01, 1.16, 16.12], [-4.03, 0.0, 17.39], [-4.03, 0.0, 20.17], [-2.01, 1.16, 21.44], [-4.03, 0.0, 24.56], [-4.03, 2.32, 25.83], [-4.03, 2.32, 28.62], [-4.03, 0.0, 29.89], [-2.01, 1.16, 33.01], [-4.02, 6.97, 34.28], [-3.99, 0.02, 37.07], [-1.99, 1.16, 38.37], [-6.03, 3.49, 7.67], [-6.03, 5.82, 8.94], [-6.04, 5.81, 11.73], [-6.04, 3.49, 13.0], [-4.03, 4.65, 16.12], [-6.04, 3.49, 17.39], [-6.04, 3.49, 20.17], [-4.03, 4.65, 21.44], [-6.04, 3.49, 24.56], [-6.04, 5.81, 25.83], [-6.04, 5.81, 28.62], [-6.04, 3.49, 29.89], [-4.03, 4.65, 33.01], [-6.04, 3.49, 34.26], [-6.03, 3.51, 37.04], [-4.02, 4.66, 38.32], [-12.07, 0.01, 7.67], [-12.07, 2.33, 8.94], [-12.08, 2.32, 11.73], [0.0, 0.0, 13.0], [-10.06, 1.16, 16.12], [0.0, 0.0, 17.39], [0.0, 0.0, 20.17], [-10.06, 1.16, 21.44], [0.0, 0.0, 24.56], [-12.08, 2.32, 25.83], [-12.08, 2.32, 28.62], [0.0, 0.0, 29.89], [-10.06, 1.16, 33.01], [0.0, 6.97, 34.29], [-12.05, 6.97, 37.09], [-10.04, 1.17, 38.32], [-2.01, 3.49, 7.67], [-2.01, 5.82, 8.94], [-2.01, 5.81, 11.73], [-2.01, 3.49, 13.0], [0.0, 4.65, 16.12], [-2.01, 3.49, 17.39], [-2.01, 3.49, 20.17], [0.0, 4.65, 21.44], [-2.01, 3.49, 24.56], [-2.01, 5.81, 25.83], [-2.01, 5.81, 28.62], [-2.01, 3.49, 29.89], [0.0, 4.65, 33.01], [-2.01, 3.48, 34.29], [-1.98, 3.49, 37.1], [-12.04, 4.64, 38.36], [-1.11, 4.4, 59.54], [-2.85, 3.49, 59.3], [-3.77, 4.11, 58.81], [-4.7, 4.75, 58.31], [-4.1, 6.67, 57.96], [-4.82, 4.85, 56.27], [-4.24, 6.8, 55.92], [-2.74, 3.25, 55.41], [-3.65, 3.89, 54.89], [-3.1, 5.81, 54.56], [-3.79, 3.97, 52.86], [-3.25, 5.89, 52.52], [-4.12, 6.57, 51.99], [-2.58, 3.07, 51.46], [-2.03, 4.98, 51.13], [-2.72, 3.15, 49.43], [-2.18, 5.06, 49.09], [-3.05, 5.74, 48.56], [-3.92, 6.43, 48.03], [-0.96, 4.16, 47.69], [-4.06, 6.51, 45.99], [-1.07, 4.29, 45.66], [-2.0, 4.91, 45.14], [-2.92, 5.53, 44.62], [-4.76, 4.7, 44.28], [-3.1, 5.69, 42.6], [-4.9, 4.84, 42.25], [-3.43, 1.29, 41.75], [-1.95, 4.71, 41.26], [-3.7, 3.82, 40.99], [-3.52, 1.62, 59.54], [-5.26, 0.7, 59.3], [-6.19, 1.32, 58.81], [-7.12, 1.96, 58.31], [-6.51, 3.88, 57.96], [-7.24, 2.06, 56.27], [-6.66, 4.01, 55.92], [-5.15, 0.46, 55.41], [-6.06, 1.11, 54.89], [-5.52, 3.02, 54.56], [-6.2, 1.18, 52.86], [-5.67, 3.1, 52.52], [-6.54, 3.78, 51.99], [-4.99, 0.28, 51.46], [-4.45, 2.2, 51.13], [-5.13, 0.36, 49.43], [-4.59, 2.27, 49.09], [-5.46, 2.95, 48.56], [-6.34, 3.64, 48.03], [-3.38, 1.37, 47.69], [-6.48, 3.72, 45.99], [-3.49, 1.5, 45.66], [-4.41, 2.12, 45.14], [-5.33, 2.74, 44.61], [-7.17, 1.91, 44.27], [-5.51, 2.91, 42.58], [-7.31, 2.05, 42.23], [-5.84, 5.47, 41.75], [-4.34, 1.94, 41.25], [-6.09, 1.0, 41.0], [-8.35, 3.01, 59.54], [-10.09, 2.09, 59.3], [-11.02, 2.72, 58.81], [-11.95, 3.35, 58.31], [-11.34, 5.28, 57.96], [0.01, 3.46, 56.27], [-11.49, 5.41, 55.92], [-9.99, 1.86, 55.41], [-10.89, 2.5, 54.89], [-10.35, 4.42, 54.56], [-11.04, 2.58, 52.86], [-10.5, 4.49, 52.52], [-11.37, 5.17, 51.99], [-9.82, 1.68, 51.46], [-9.28, 3.59, 51.13], [-9.96, 1.75, 49.43], [-9.42, 3.67, 49.09], [-10.3, 4.35, 48.56], [-11.17, 5.03, 48.03], [-8.21, 2.77, 47.69], [-11.31, 5.11, 45.99], [-8.33, 2.9, 45.66], [-9.25, 3.52, 45.13], [-10.17, 4.14, 44.6], [-12.0, 3.3, 44.27], [-10.36, 4.29, 42.57], [-0.09, 3.43, 42.22], [-10.69, 6.84, 41.74], [-9.21, 3.28, 41.27], [-10.95, 2.36, 41.01], [-5.94, 5.8, 59.54], [-7.68, 4.88, 59.3], [-8.6, 5.51, 58.81], [-9.54, 6.14, 58.31], [-8.93, 1.09, 57.96], [-9.66, 6.25, 56.27], [-9.08, 1.22, 55.92], [-7.57, 4.65, 55.41], [-8.48, 5.29, 54.89], [-7.93, 0.23, 54.56], [-8.62, 5.37, 52.86], [-8.08, 0.31, 52.52], [-8.95, 0.99, 51.99], [-7.41, 4.46, 51.46], [-6.86, 6.38, 51.13], [-7.55, 4.54, 49.43], [-7.01, 6.45, 49.09], [-7.88, 0.17, 48.56], [-8.75, 0.85, 48.03], [-5.79, 5.55, 47.69], [-8.89, 0.93, 45.99], [-5.91, 5.69, 45.66], [-6.83, 6.31, 45.13], [-7.75, 6.93, 44.6], [-9.59, 6.1, 44.26], [-7.93, 0.12, 42.57], [-9.74, 6.22, 42.21], [-8.27, 2.66, 41.75], [-6.77, 6.1, 41.26], [-8.5, 5.16, 41.0], [-10.77, 0.22, 59.54], [-0.43, 6.27, 59.3], [-1.36, 6.9, 58.81], [-2.29, 0.56, 58.31], [-1.68, 2.49, 57.96], [-2.41, 0.67, 56.27], [-1.83, 2.62, 55.92], [-0.32, 6.04, 55.41], [-1.23, 6.68, 54.89], [-0.69, 1.63, 54.56], [-1.37, 6.76, 52.86], [-0.83, 1.7, 52.52], [-1.7, 2.38, 51.99], [-0.16, 5.86, 51.46], [-11.69, 0.8, 51.13], [-0.3, 5.94, 49.43], [-11.84, 0.88, 49.09], [-0.63, 1.56, 48.56], [-1.5, 2.24, 48.03], [-10.62, -0.02, 47.69], [-1.65, 2.32, 45.99], [-10.74, 0.11, 45.66], [-11.66, 0.73, 45.14], [-0.5, 1.35, 44.62], [-2.34, 0.52, 44.28], [-0.7, 1.5, 42.59], [-2.51, 0.65, 42.25], [-1.02, 4.07, 41.74], [-11.64, 0.49, 41.27], [-1.31, 6.59, 40.99]], "largest_force_eV_per_A": 0.066}, "run_times": ["structure search with the learned potential PET-MAD and D3 (246 atoms): 1,012 s on 16 vCPUs (AMD EPYC).", "r²SCAN+rVV10 potentials and edges of a bulk crystal in our DFT code, 2 runs (5 to 8 atoms): 3 to 7 s each on 16 vCPUs (AMD EPYC).", "HSE06 band edges of a bulk crystal in our DFT code, 2 runs (5 to 8 atoms): 5 to 10 s each on 16 vCPUs (AMD EPYC).", "r²SCAN+rVV10 relaxation of a slab in our DFT code, 3 runs (96 to 246 atoms): 46 to 862 s each on 16 vCPUs (AMD EPYC, Intel Xeon).", "r²SCAN+rVV10 single point of a slab in our DFT code, 3 runs (96 to 246 atoms): 94 to 874 s each on 16 vCPUs (Intel Xeon)."]}